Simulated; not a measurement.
{"film": "amorphous In–Ga–Zn oxide (In:Ga:Zn = 5:1:6)", "defect": "an oxygen vacancy", "series": "Oxygen vacancies in amorphous In–Ga–Zn oxide (In:Ga:Zn = 5:1:6), from site to site", "method": "Plane-wave PAW DFT in our DFT code, at the one k-point (¼, ¼, ¼) and at the film's own fixed lattice. r²SCAN found the structures, with the middle of a smooth cutoff at 330 eV in the searches and then at 540 eV. HSE06, DD-PBE0 and HISS are single points at those structures, at 510 eV. DD-PBE0 has 1/ε∞ = 0.256 of exact exchange, by the film's calculated ε∞, and HISS is a double range-separated hybrid. An even number of electrons was relaxed without spin, and then tested for a lower magnetic state in r²SCAN, but in the hybrids only at saddles with a narrow gap. \"HSE06, relaxed\" is no single point, but has each structure converged again in HSE06. At each charge DFT relaxed starting structures about the site, and for a full shell that stayed there a learned potential proposed more. The lowest form at the site was taken, which needn't be the lowest in the cell. Where hops were searched, it then settled, step by step, into any lower minimum that it reaches with its electrons kept, either over less than 0.2 eV or, if that minimum is no hop away, by a way no higher than its lowest hop. Values are for the settled form unless they say otherwise. A vacancy lies at that O site of the perfect film which is left over when all O are matched to those by the least movement, so it can move while trapped electrons stay on some of the same metals. An ionised one often settles at another site, and its main level then includes that move. Annealing, which wasn't done, would let an ionised one find lower sites and the glass close up further about it, and so raise its levels. A hop moves an O or H by over 1.5 Å to another site, or changes what an H is bonded to. It keeps any trapped electrons at every minimum and saddle on its way, and in r²SCAN has a barrier back of at least 0.15 eV. Its barrier is r²SCAN's highest saddle over the start, with no zero-point energy or correction for images. Where it has several, those within 0.1 eV of that one were tested too, and some lower ones, as where its prefactor is large. Its rate adds the waiting time over any of them that lengthens the wait by a quarter or more in some method. An untested one may still be the slowest. A rate is along that one way, and counts no time in any minimum but the start. A hop's end may fall further. A single hop may be undone, so these aren't the activation energies of diffusion. Climbing-image nudged elastic bands (NEBs) ran towards the likeliest neighbouring minima. A saddle was sought at each hump, and any that converged was relaxed down both sides, until saddles, or NEBs with no hump, joined the two ends, or a few rounds had run. The lowest hops found are given, with each sort of end in turn. Rates are from harmonic transition-state theory with quantum modes and no thermal expansion, times Skodje and Truhlar's tunnelling factor for a parabolic barrier. A prefactor is one saddle's rate divided by exp(−barrier/kT), so it includes the zero-point energy, which the barrier leaves out. Every method's rate has r²SCAN's prefactor, in which any other mode within 15 cm⁻¹ of zero counts as 15. The modes are the whole cell's, at the lower cutoff. Structures and charges are r²SCAN's. In, Ga and Zn count as bonded to O within 2.65, 2.35 and 2.5 Å, and to H within 2.45, 2.2 and 2.25. A bond to O is broken or made if it passes that by 0.15 Å on both sides. Coordinates are in Å from the O, the vacant site, the H or the middle of two H.", "film's_making": "The film is modelled by 7 cubic, periodic and stoichiometric cells of 162 atoms, with no surface and no hydrogen of their own. A learned potential cooled each from a melt, at 10 K/ps from 1,900 to 700 K, at no pressure. 1 more of this film's cells was dropped for beginning to crystallise. r²SCAN relaxed the cells to zero pressure, though a cube keeps a shear stress of about 1 GPa, and aged them: it put a vacancy (neutral, and +2) or a proton at each O, or a hydride beside each metal atom, relaxed, undid that and relaxed again, and kept any form that was over 0.04 eV lower with no O–O or metal–metal bond. A wider search can still find lower ones. A sputtered or ALD film isn't made so, and its structure may differ.", "known_errors": "At 34 sites r²SCAN's search was repeated with twice the effort and another seed. Of their 50 lowest barriers, 37 stayed within 0.05 eV. The rest moved by a median of 24%, and three several-fold, mostly as the defect began in another form. At the full cutoff and with opposite finite differences, 12 hops' r²SCAN prefactors moved by 0.08 of a decade (root mean square; 20%), but the harmonic approximation itself wasn't tested. Converged again in cells eight times as large, in r²SCAN at the lower cutoff, 61 barriers moved by 0.10 eV (root mean square; 12% of their mean), and most where the defect rearranges the film widely. Nine more had saddles whose filled level lay over r²SCAN's conduction edge or within 0.3 eV of it, and at least four of those ionised. Even with their electrons kept at the defect, the nine fell by 25% on average (17% in HSE06 at those structures), and two by over 75%. At the same structures, 31 r²SCAN barriers differed in VASP by 0.05 eV (root mean square; 6%). Against the RPA at the same structures, 36 barriers of defects with H were on average 12% lower in r²SCAN, and 7 to 8% in HSE06 and DD-PBE0, while HISS's scattered by 12%. For 24 of bare vacancies, the root mean square difference was 5% in HSE06 and DD-PBE0, 10% in r²SCAN and 14% in HISS. ", "lab_check": "We found no measured barrier or rate that is known to be this defect's, so these values are unchecked. Models of films' anneals and transistors' drift that were built on like calculations have missed their tests against measurements.", "cell": {"atoms": "In30 Ga6 Zn36 O90", "side_Å": 12.78, "film's_density_g/cm³": 6.14}, "site": "cell 3, site 73 (InGaZn), an O that was chosen at random, apart from its cell's others, but its defect then led to a lower form of the cell, in which it needn't be a typical one", "charges": [{"charge": "+2", "start": {"vacant_O_site_in_the_perfect_film": {"its_metals_(and_how_many_O_each_has)": "Ga at 1.83 Å (4 O), Zn at 1.90 Å (4 O), In at 2.20 Å (5 O)", "Bader_charge_e": -1.29, "electron's_potential_energy_over_the_mean_at_O_eV": 0.23}}, "search": "9 relaxations at neighbouring places, 27 NEBs and 29 saddles", "hops": [{"hop": "the vacancy moves", "saddles_on_the_way": 2, "at_the_highest": "a rearrangement on the way", "film's_change": {"furthest_move": "O by 1.68 Å", "move_over_0.5_Å": "1 O and 1 Ga", "bonds_broken": "1 Ga–O and 1 Zn–O", "bonds_made": "1 In–O, 1 Ga–O and 1 Zn–O"}, "saddle": {"its_unstable_mode_moves_most": "Ga", "moving_O's_metals": "Zn at 2.00 Å (4 O), In at 2.18 Å (5 O), In at 2.33 Å (5 O)", "imaginary_wavenumber_cm⁻¹": 116}, "end": {"metals_about_the_emptied_site": "In2GaZn"}, "end_over_the_start_eV": {"r²SCAN": 0.16, "HSE06": 0.15, "DD-PBE0": 0.16, "HISS": 0.18, "HSE06, relaxed": 0.16}, "barrier's_range_across_methods": {"eV": 0.21, "percent_of_their_mean": 44}, "zero-point_change_eV": -0.05, "rates": {"100 °C": {"prefactor_THz": 14.0, "log10_of_the_rate_per_second": {"r²SCAN": 7.8, "HSE06": 6.9, "DD-PBE0": 6.8, "HISS": 5.0, "HSE06, relaxed": 6.7}, "range_in_decades": 2.8}, "250 °C": {"prefactor_THz": 12.0, "log10_of_the_rate_per_second": {"r²SCAN": 9.3, "HSE06": 8.6, "DD-PBE0": 8.5, "HISS": 7.2, "HSE06, relaxed": 8.5}, "range_in_decades": 2.0}, "400 °C": {"prefactor_THz": 11.0, "log10_of_the_rate_per_second": {"r²SCAN": 10.1, "HSE06": 9.6, "DD-PBE0": 9.5, "HISS": 8.5, "HSE06, relaxed": 9.5}, "range_in_decades": 1.6}}}, {"hop": "the vacancy moves", "saddles_on_the_way": 6, "at_the_highest": "a rearrangement on the way", "film's_change": {"furthest_move": "O by 2.47 Å", "move_over_0.5_Å": "9 O, 2 Zn and 5 In", "bonds_broken": "7 In–O and 5 Zn–O", "bonds_made": "8 In–O and 6 Zn–O"}, "saddle": {"its_unstable_mode_moves_most": "O", "moving_O's_metals": "Zn at 1.81 Å (3 O), In at 2.17 Å (6 O), In at 2.59 Å (6 O)", "atoms_within_3.5_Å_of_the_moving_O_xyz": "O 0.00 0.00 0.00; Zn 1.66 0.68 0.24; In -1.53 -1.51 0.27; In -1.80 1.14 1.46; O 1.37 1.55 -1.77; In 0.81 -0.34 -2.59; O -1.45 -0.90 2.38; O -3.01 0.13 0.17; O -1.98 -1.40 -1.92; O -0.96 2.94 0.64; O -0.39 -3.24 -0.12; In -0.18 2.96 -1.67", "imaginary_wavenumber_cm⁻¹": 119}, "end": {"metals_about_the_emptied_site": "In2Zn2"}, "end_over_the_start_eV": {"r²SCAN": 0.57, "HSE06": 0.64, "DD-PBE0": 0.64, "HISS": 0.69}, "barrier's_range_across_methods": {"eV": 0.25, "percent_of_their_mean": 28}, "zero-point_change_eV": -0.09, "other_saddles_that_slow_it": [{"over_r²SCAN's_highest_eV": {"r²SCAN": -0.03, "HSE06": -0.05, "DD-PBE0": -0.04, "HISS": -0.02}, "imaginary_wavenumber_cm⁻¹": 68, "zero-point_change_eV": -0.1, "prefactor_THz": {"100 °C": 650.0, "250 °C": 490.0, "400 °C": 440.0}}, {"over_r²SCAN's_highest_eV": {"r²SCAN": -0.05, "HSE06": -0.04, "DD-PBE0": -0.03, "HISS": 0.04}, "imaginary_wavenumber_cm⁻¹": 50, "zero-point_change_eV": -0.1, "prefactor_THz": {"100 °C": 1100.0, "250 °C": 820.0, "400 °C": 730.0}}, {"over_r²SCAN's_highest_eV": {"r²SCAN": -0.14, "HSE06": -0.22, "DD-PBE0": -0.22, "HISS": -0.28}, "imaginary_wavenumber_cm⁻¹": 84, "zero-point_change_eV": -0.04, "prefactor_THz": {"100 °C": 73.0, "250 °C": 71.0, "400 °C": 71.0}}], "rates": {"100 °C": {"prefactor_THz": 360.0, "log10_of_the_rate_per_second": {"r²SCAN": 4.2, "HSE06": 2.6, "DD-PBE0": 2.5, "HISS": 0.5}, "range_in_decades": 3.7}, "250 °C": {"prefactor_THz": 290.0, "log10_of_the_rate_per_second": {"r²SCAN": 6.9, "HSE06": 5.9, "DD-PBE0": 5.8, "HISS": 4.4}, "range_in_decades": 2.6}, "400 °C": {"prefactor_THz": 260.0, "log10_of_the_rate_per_second": {"r²SCAN": 8.5, "HSE06": 7.7, "DD-PBE0": 7.6, "HISS": 6.5}, "range_in_decades": 2.0}}, "notes": ["At the saddle, relaxing in HSE06 led to another structure, with a move of 0.5 Å, so that has no value.", "At the end, relaxing in HSE06 led to another structure, with a move of 0.9 Å, so that has no value.", "Its rates count the other saddles given too, while the barrier and the prefactor beside them are those of r²SCAN's highest alone. A height over it is from single points at both saddles, as the search left them, with spin tested only at a narrow gap."]}, {"hop": "the vacancy moves", "saddles_on_the_way": 3, "at_the_highest": "a rearrangement on the way", "film's_change": {"furthest_move": "O by 1.87 Å", "move_over_0.5_Å": "8 O, 4 Zn, 1 Ga and 4 In", "bonds_broken": "5 In–O, 1 Ga–O and 5 Zn–O", "bonds_made": "6 In–O, 1 Ga–O and 8 Zn–O"}, "saddle": {"its_unstable_mode_moves_most": "Zn", "moving_O's_metals": "Zn at 1.92 Å (4 O), Zn at 1.95 Å (4 O), In at 2.25 Å (5 O), Zn at 2.47 Å (4 O)", "atoms_within_3.5_Å_of_the_moving_O_xyz": "O 0.00 0.00 0.00; Zn 1.50 1.12 0.44; Zn -0.48 -0.55 -1.80; In -2.00 0.79 0.67; Zn 1.16 -2.18 -0.17; O -2.46 -1.21 0.51; O -0.58 -2.48 -1.36; O 1.07 -1.25 2.40; Zn 0.33 0.63 2.87; O 0.94 2.90 -0.29; O 1.20 -0.58 -2.92; O 3.07 0.91 -0.81; O -2.10 2.53 -0.41; O -1.52 1.25 2.68; O -1.32 0.83 -2.94; O 2.16 1.19 2.29; In -1.61 -3.06 0.43", "imaginary_wavenumber_cm⁻¹": 72}, "end": {"metals_about_the_emptied_site": "In2Zn2"}, "end_over_the_start_eV": {"r²SCAN": 0.13, "HSE06": 0.23, "DD-PBE0": 0.25, "HISS": 0.42, "HSE06, relaxed": 0.25}, "barrier's_range_across_methods": {"eV": 0.35, "percent_of_their_mean": 37}, "zero-point_change_eV": -0.12, "other_saddles_that_slow_it": [{"over_r²SCAN's_highest_eV": {"r²SCAN": -0.11, "HSE06": -0.06, "DD-PBE0": -0.06, "HISS": -0.07}, "imaginary_wavenumber_cm⁻¹": 70, "zero-point_change_eV": -0.08, "prefactor_THz": {"100 °C": 57.0, "250 °C": 41.0, "400 °C": 35.0}}], "rates": {"100 °C": {"prefactor_THz": 540.0, "log10_of_the_rate_per_second": {"r²SCAN": 4.0, "HSE06": 2.2, "DD-PBE0": 2.0, "HISS": -0.9, "HSE06, relaxed": 1.9}, "range_in_decades": 4.9}, "250 °C": {"prefactor_THz": 350.0, "log10_of_the_rate_per_second": {"r²SCAN": 6.7, "HSE06": 5.3, "DD-PBE0": 5.2, "HISS": 3.1, "HSE06, relaxed": 5.1}, "range_in_decades": 3.6}, "400 °C": {"prefactor_THz": 290.0, "log10_of_the_rate_per_second": {"r²SCAN": 8.2, "HSE06": 7.1, "DD-PBE0": 7.0, "HISS": 5.4, "HSE06, relaxed": 7.0}, "range_in_decades": 2.8}}, "notes": ["Its rates count the other saddle given too, while the barrier and the prefactor beside them are those of r²SCAN's highest alone. A height over it is from single points at both saddles, as the search left them, with spin tested only at a narrow gap. Relaxed HSE06 takes HSE06's."]}]}, {"charge": "0", "start": {"vacant_O_site_in_the_perfect_film": {"its_metals_(and_how_many_O_each_has)": "Ga at 1.83 Å (4 O), Zn at 1.90 Å (4 O), In at 2.20 Å (5 O)", "Bader_charge_e": -1.29, "electron's_potential_energy_over_the_mean_at_O_eV": 0.23}, "trapped_electrons": {"of_the_highest_filled_level": "Ga with 3 O has 19% (and gains 0.66 e), Zn with 3 O has 18% (and gains 0.39 e)", "closest_of_those_metals": "Ga–Zn at 2.46 Å, against 3.11 in the perfect film"}}, "search": "10 relaxations at neighbouring places, 16 NEBs and 21 saddles, after pooling with another search in this cell", "ionising": "It can give electrons to the conduction band. In r²SCAN the lowest such way found has its top 0.34 eV over the start. That is only an upper bound, and has no rate, since the band lies well over its true edge at this k-point. That way is lower than any hop that was found at this charge, so in r²SCAN it would probably ionise first.", "hops": [{"hop": "the vacancy moves", "saddles_on_the_way": 2, "film's_change": {"furthest_move": "O by 3.61 Å", "move_over_0.5_Å": "2 O and 2 Zn", "bonds_broken": "4 In–O and 2 Zn–O", "bonds_made": "1 In–O, 1 Ga–O and 4 Zn–O"}, "saddle": {"its_unstable_mode_moves_most": "O", "moving_O's_metals": "Zn at 1.98 Å (4 O), Zn at 2.06 Å (3 O), Zn at 2.25 Å (4 O), In at 2.29 Å (4 O)", "imaginary_wavenumber_cm⁻¹": 52}, "end": {"trapped_electrons": {"of_the_highest_filled_level": "In with 3 O has 23% (and gains 0.75 e), In with 5 O has 9% (and gains 0.30 e)", "closest_of_those_metals": "In–In at 3.09 Å, against 3.65 in the perfect film"}, "metals_about_the_emptied_site": "In2Zn"}, "end_over_the_start_eV": {"r²SCAN": 0.14, "HSE06": -0.01, "DD-PBE0": 0.0, "HISS": 0.0, "HSE06, relaxed": 0.0}, "barrier's_range_across_methods": {"eV": 0.62, "percent_of_their_mean": 27}, "zero-point_change_eV": -0.08, "rates": {"100 °C": {"prefactor_THz": 1200.0, "log10_of_the_rate_per_second": {"DD-PBE0": -15.6}}, "250 °C": {"prefactor_THz": 1000.0, "log10_of_the_rate_per_second": {"DD-PBE0": -6.9}}, "400 °C": {"prefactor_THz": 930.0, "log10_of_the_rate_per_second": {"DD-PBE0": -2.1}}}, "notes": ["At the saddle, in r²SCAN, HSE06, HISS and relaxed HSE06, the highest filled level lies over the conduction edge or within 0.3 eV of it, so in a larger cell the band may take its electrons.", "At the saddle, in HISS, two electrons are unpaired, though the structure was found without spin.", "At the end, in r²SCAN, the highest filled level lies over the conduction edge or within 0.3 eV of it, so in a larger cell the band may take its electrons."]}], "notes": ["At the start, in r²SCAN, the highest filled level lies over the conduction edge or within 0.3 eV of it, so in a larger cell the band may take its electrons."]}], "note_on_the_runs": "A run of rough relaxations has up to four, with the time of all and the steps of the longest.", "run_times": ["rough r²SCAN relaxations of a search, in our DFT code, 13 runs (161 atoms): 55 to 511 s each on 8 vCPUs (AMD EPYC).", "rough r²SCAN bands, with their saddles and descents, in our DFT code, 115 runs (161 atoms): 100 to 2,352 s each on 8 vCPUs (AMD EPYC, AMD EPYC 9755, Intel Xeon).", "r²SCAN saddle search and single point, in our DFT code, 5 runs (161 atoms): 159 to 832 s each on 8 vCPUs (AMD EPYC, AMD EPYC 9755).", "single points in HSE06, DD-PBE0, HISS, with the search for lower states, in our DFT code, 6 runs (161 atoms): 35 to 47 s each on one H200.", "HSE06 saddle search and single point, in our DFT code, 3 runs (161 atoms): 28 to 76 s each on one H200.", "r²SCAN relaxation and single point, in our DFT code, 4 runs (161 atoms): 196 to 448 s each on 8 vCPUs (AMD EPYC, AMD EPYC 9755).", "HSE06 relaxation and single point, in our DFT code, 3 runs (161 atoms): 20 to 31 s each on one H200.", "the whole cell's rough r²SCAN force constants, by finite differences, in our DFT code, 4 runs (161 atoms): 148 to 162 s each on one H200.", "a rough r²SCAN saddle and its descents, in our DFT code (161 atoms): 813 s on 4 vCPUs (Intel Xeon).", "single points in HSE06, DD-PBE0, HISS, with the search for lower states, in our DFT code, 2 runs (161 atoms): 37 to 163 s each on one H100.", "HSE06 saddle search and single point, in our DFT code (161 atoms): 37 s on one H100.", "HSE06 relaxation and single point, in our DFT code (161 atoms): 23 s on one H100.", "the whole cell's rough r²SCAN force constants, by finite differences, in our DFT code, 8 runs (161 atoms): 166 to 231 s each on one H100.", "single points in r²SCAN, HSE06, DD-PBE0, HISS, with the search for lower states, in our DFT code, 9 runs (161 atoms): 42 to 70 s each on one H100."]}